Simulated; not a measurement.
{"formula": "Sc3Te4", "space_group": "Pbam", "property": "orbital make-up of the electronic states", "method": {"name": "r²SCAN+rVV10, with Löwdin's projections of the states", "program": "our DFT code", "known_error": "In our tests on 61 crystals, our DFT code and VASP agreed within 0.05 eV on a centre and 1 point on a share nine times in ten, but another choice of orbitals often changes a share by 10 to 60% of itself, and typically moves a centre by 0.1 eV, or by 0.3 for an early metal's d and 0.7 for a metal's p."}, "notes": ["Our DFT code projects the states on free atoms' orbitals, made orthogonal by Löwdin's method, and our own script averages over energy, so counts and shares are approximate.", "A shell's centre is the mean energy of the middle 80% of its filled states, over all its element's atoms, and its marks are the means around their 10% and 90% points. Its count includes its share of the bonds, so a formally empty shell has one too.", "Energies are from the Fermi level, and states are counted down to −17 eV. A shell may have gaps between its marks, so its centre is a mean and needn't be a level. Weight in a distant band can pull a mark far out, and the centre too.", "Densities of states are of both spins, and are converged to about 5%, except beside narrow peaks and in dips. Those at the Fermi level are averaged over about 0.1 eV, so beside a steep edge they take in its tail.", "The rest of the states lies in shells that aren't named, such as most elements' outer s, or in no orbital, as between the atoms. Most metals' empty p shells aren't projected on, so their neighbours' counts and shares take in part of that weight.", "The d shell of Sc is wide enough to take in part of the neighbours' states, so its weight in the filled states and at the Fermi level can be too high.", "These states are calculated without spin–orbit coupling, which would split Te 5p."], "structure": {"cell": {"a": 6.763, "b": 14.269, "c": 4.129}, "sites": [["Sc", "2a", 0, 0, 0], ["Sc", "4h", 0.0137, 0.2471, 0.5], ["Te", "4g", 0.2337, 0.6626, 0], ["Te", "4h", 0.2444, 0.9162, 0.5]], "relaxed_in": "r²SCAN+rVV10", "starting_structure": "a guess, made by putting other elements into another crystal's structure, and relaxing or resizing it with learned potentials"}, "values": {"filled_shells": {"Sc 3d": {"electrons_per_atom": 1.8, "centre_eV": -2.93, "lower_mark_eV": null, "upper_mark_eV": -0.4}, "Te 5s": {"electrons_per_atom": 1.8, "centre_eV": -11.81, "lower_mark_eV": -12.4, "upper_mark_eV": -10.7}, "Te 5p": {"electrons_per_atom": 4.6, "centre_eV": -3.42, "lower_mark_eV": -5.0, "upper_mark_eV": -2.0}}, "states_at_the_fermi_level_per_eV_per_atom": 0.35, "mean_states_per_eV_per_atom_in_ranges_from_the_fermi_level": {"−1.5 to 0 eV": 0.14, "−0.3 to 0 eV": 0.32, "0 to 0.3 eV": 0.41, "0 to 1.5 eV": 1.03}, "shares_at_the_fermi_level_percent": {"Sc 3d": 87, "Te 5p": 7, "the rest": 6}, "states_at_the_fermi_level_per_eV_per_atom_of_its_element": {"Sc 3d": 0.7, "Te 5s": 0.002, "Te 5p": 0.045}}, "ground_state": {"method": "r²SCAN+rVV10", "program": "our DFT code", "energy_above_hull_meV_per_atom": 0, "magnetic_order": "none"}, "notes_on_the_results": {"notes": ["Part of Sc 3d lies far down, among the s bands, which pull its lower mark down to −7.4 eV, so that isn't given as a value.", "Within 1.5 eV of the Fermi level the density of states, per eV and atom and averaged over about 0.1 eV, is highest (1.87) at the upper end of that range. Within 1.5 eV of the Fermi level it is lowest (0.006) at −0.80 eV."]}, "run_times": {"this_property": ["Our DFT code, r²SCAN+rVV10 single point with density of states (14 atoms, 162 k-points, 800-point k-mesh for the density of states): 36 s on 16 vCPUs (AMD EPYC)."]}}